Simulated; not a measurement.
{"series": "Wet etching of Ge(GeH₃)(OH)₂–GeH₃ by OH⁻", "what_changes": "the number of explicit waters", "about": "These values are gathered from the members' own records, and the series may have further members that aren't given here. A pair of members is compared in the methods that have both. The methods disagree on it if two put it in opposite orders, each by more than any stated margin, and it's otherwise too close to tell if one is within that margin. Signs are counted likewise. A percentage is null where the mean size is within the margin. Agreement between methods doesn't show that they're right.", "quantities": [{"quantity": "the free-energy barrier at 25 °C, in kJ/mol, as the largest rise from the separate reactants, their complex or an intermediate", "methods_and_checks": ["Each cluster is a free molecule, whose name gives the bond that breaks after a dash, or as atoms 1 and 2 of its SMILES, and one step's rate isn't a film's etch rate. The functionals' values are def2-TZVPD single points by PySCF 2.15.1, in SMD water unless another continuum is named, on B3LYP-D4's structures, which a learned potential proposed, and with B3LYP-D4's vibrations. Any CCSD(T) is Psi4 1.11's DLPNO, with MP2's correction to the basis limit and ωB97M-V's solvation. The separate reactants are the cluster alone, and the etchant with its waters, each at 1 mol/L but for water, which is pure. Every method's barrier is along the path whose top is the lowest found by ωB97M-V, though it may start from a minimum beside that path, and every method's highest free energy is on that same path, which needn't be the lowest by the other methods. These calculations missed their check against measurements. ωB97M-V's barriers are 13 kJ/mol (17%) off on average for molecules in water, and order 49 of 53 clearly different pairs rightly, but its differences are about as far off as the measured ones are large. Against films' etch rates it's 27 kJ/mol (30%) off for Si, Ge and their compounds, and 44 (54%) too low for metals' oxides. It orders only 24 of 35 clear pairs of films rightly, and wrongly makes nitride faster than silica in dilute HF, and Ge slower than Si in H₂O₂.", {"for": ["no further water molecules", "1 further water molecule"], "about": "The continuum alone hydrates a small ion too weakly, so with few waters the separate reactants lie too high, by tens of kJ/mol where there are none, and the levels above them are too low. The barrier can still be much higher, with so little water to carry a proton or hydrate the group that leaves."}, "Water's own path also runs in such a bath, so a barrier above water's doesn't mean that this etchant slows the step."], "members": [{"member": "no further water molecules", "note": "Associative.", "ωB97M-V": 49.6, "PBE0-D3(BJ)": 52.0, "r²SCAN-D4": 42.8, "LC-ωPBE-D3(BJ)": 55.0, "ωB97M-V in C-PCM": 40.2}, {"member": "1 further water molecule", "note": "Associative.", "ωB97M-V": 57.2, "PBE0-D3(BJ)": 60.7, "r²SCAN-D4": 50.6, "LC-ωPBE-D3(BJ)": 64.9, "ωB97M-V in C-PCM": 44.8}, {"member": "2 further water molecules", "note": "Associative.", "ωB97M-V": 62.0, "PBE0-D3(BJ)": 63.2, "r²SCAN-D4": 51.8, "LC-ωPBE-D3(BJ)": 70.4, "ωB97M-V in C-PCM": 50.8}, {"member": "3 further water molecules", "note": "Associative.", "ωB97M-V": 74.5, "PBE0-D3(BJ)": 72.3, "r²SCAN-D4": 56.6, "LC-ωPBE-D3(BJ)": 87.2, "ωB97M-V in C-PCM": 60.4}, {"member": "4 further water molecules", "note": "Associative.", "ωB97M-V": 74.5, "PBE0-D3(BJ)": 70.5, "r²SCAN-D4": 59.2, "LC-ωPBE-D3(BJ)": 85.2, "ωB97M-V in C-PCM": 54.5}, {"member": "6 further water molecules", "note": "Associative.", "ωB97M-V": 72.7, "PBE0-D3(BJ)": 67.9, "r²SCAN-D4": 60.1, "LC-ωPBE-D3(BJ)": 84.0, "ωB97M-V in C-PCM": 59.5}], "agreement": {"margin": 4.0, "all methods": {"on_each_member's_sign": {"agree": 6, "disagree": 0}, "on_each_pair's_order": {"agree": 10, "disagree": 0, "too_close_to_tell": 5}}, "PBE0-D3(BJ) against ωB97M-V": {"on_each_member's_sign": {"agree": 6, "disagree": 0}, "on_each_pair's_order": {"agree": 11, "disagree": 0, "too_close_to_tell": 4}, "mean_difference": -0.65, "mean_absolute_difference_as_percent_of_the_mean_size": 4.6, "mean_absolute_difference_in_changes_between_members_as_percent_of_their_mean_size": 34.3}, "r²SCAN-D4 against ωB97M-V": {"on_each_member's_sign": {"agree": 6, "disagree": 0}, "on_each_pair's_order": {"agree": 11, "disagree": 0, "too_close_to_tell": 4}, "mean_difference": -11.6, "mean_absolute_difference_as_percent_of_the_mean_size": 17.8, "mean_absolute_difference_in_changes_between_members_as_percent_of_their_mean_size": 45.1}, "LC-ωPBE-D3(BJ) against ωB97M-V": {"on_each_member's_sign": {"agree": 6, "disagree": 0}, "on_each_pair's_order": {"agree": 12, "disagree": 0, "too_close_to_tell": 3}, "mean_difference": 9.37, "mean_absolute_difference_as_percent_of_the_mean_size": 14.4, "mean_absolute_difference_in_changes_between_members_as_percent_of_their_mean_size": 26.5}, "ωB97M-V in C-PCM against ωB97M-V": {"on_each_member's_sign": {"agree": 6, "disagree": 0}, "on_each_pair's_order": {"agree": 11, "disagree": 0, "too_close_to_tell": 4}, "mean_difference": -13.4, "mean_absolute_difference_as_percent_of_the_mean_size": 20.6, "mean_absolute_difference_in_changes_between_members_as_percent_of_their_mean_size": 33.4}}}, {"quantity": "the path's highest free energy above the separate reactants at 25 °C, in kJ/mol", "methods_and_checks": ["Each cluster is a free molecule, whose name gives the bond that breaks after a dash, or as atoms 1 and 2 of its SMILES, and one step's rate isn't a film's etch rate. The functionals' values are def2-TZVPD single points by PySCF 2.15.1, in SMD water unless another continuum is named, on B3LYP-D4's structures, which a learned potential proposed, and with B3LYP-D4's vibrations. Any CCSD(T) is Psi4 1.11's DLPNO, with MP2's correction to the basis limit and ωB97M-V's solvation. The separate reactants are the cluster alone, and the etchant with its waters, each at 1 mol/L but for water, which is pure. Every method's barrier is along the path whose top is the lowest found by ωB97M-V, though it may start from a minimum beside that path, and every method's highest free energy is on that same path, which needn't be the lowest by the other methods. These calculations missed their check against measurements. ωB97M-V's barriers are 13 kJ/mol (17%) off on average for molecules in water, and order 49 of 53 clearly different pairs rightly, but its differences are about as far off as the measured ones are large. Against films' etch rates it's 27 kJ/mol (30%) off for Si, Ge and their compounds, and 44 (54%) too low for metals' oxides. It orders only 24 of 35 clear pairs of films rightly, and wrongly makes nitride faster than silica in dilute HF, and Ge slower than Si in H₂O₂.", {"for": ["no further water molecules", "1 further water molecule"], "about": "The continuum alone hydrates a small ion too weakly, so with few waters the separate reactants lie too high, by tens of kJ/mol where there are none, and the levels above them are too low. The barrier can still be much higher, with so little water to carry a proton or hydrate the group that leaves."}, "Water's own path also runs in such a bath, so a barrier above water's doesn't mean that this etchant slows the step."], "members": [{"member": "no further water molecules", "ωB97M-V": 26.8, "PBE0-D3(BJ)": 21.4, "r²SCAN-D4": 5.6, "LC-ωPBE-D3(BJ)": 33.2, "ωB97M-V in C-PCM": -8.4}, {"member": "1 further water molecule", "ωB97M-V": 49.5, "PBE0-D3(BJ)": 46.8, "r²SCAN-D4": 32.2, "LC-ωPBE-D3(BJ)": 58.0, "ωB97M-V in C-PCM": 21.4}, {"member": "2 further water molecules", "ωB97M-V": 60.2, "PBE0-D3(BJ)": 57.2, "r²SCAN-D4": 42.7, "LC-ωPBE-D3(BJ)": 68.6, "ωB97M-V in C-PCM": 41.3}, {"member": "3 further water molecules", "ωB97M-V": 74.5, "PBE0-D3(BJ)": 72.3, "r²SCAN-D4": 56.6, "LC-ωPBE-D3(BJ)": 87.2, "ωB97M-V in C-PCM": 60.4}, {"member": "4 further water molecules", "ωB97M-V": 74.5, "PBE0-D3(BJ)": 70.5, "r²SCAN-D4": 59.2, "LC-ωPBE-D3(BJ)": 85.2, "ωB97M-V in C-PCM": 54.4}, {"member": "6 further water molecules", "ωB97M-V": 72.7, "PBE0-D3(BJ)": 67.9, "r²SCAN-D4": 57.5, "LC-ωPBE-D3(BJ)": 84.0, "ωB97M-V in C-PCM": 54.5}], "agreement": {"margin": 4.0, "all methods": {"on_each_member's_sign": {"agree": 5, "disagree": 1}, "on_each_pair's_order": {"agree": 12, "disagree": 0, "too_close_to_tell": 3}}, "PBE0-D3(BJ) against ωB97M-V": {"on_each_member's_sign": {"agree": 6, "disagree": 0}, "on_each_pair's_order": {"agree": 12, "disagree": 0, "too_close_to_tell": 3}, "mean_difference": -3.68, "mean_absolute_difference_as_percent_of_the_mean_size": 6.2, "mean_absolute_difference_in_changes_between_members_as_percent_of_their_mean_size": 7.1}, "r²SCAN-D4 against ωB97M-V": {"on_each_member's_sign": {"agree": 6, "disagree": 0}, "on_each_pair's_order": {"agree": 12, "disagree": 0, "too_close_to_tell": 3}, "mean_difference": -17.4, "mean_absolute_difference_as_percent_of_the_mean_size": 29.1, "mean_absolute_difference_in_changes_between_members_as_percent_of_their_mean_size": 11.7}, "LC-ωPBE-D3(BJ) against ωB97M-V": {"on_each_member's_sign": {"agree": 6, "disagree": 0}, "on_each_pair's_order": {"agree": 12, "disagree": 0, "too_close_to_tell": 3}, "mean_difference": 9.67, "mean_absolute_difference_as_percent_of_the_mean_size": 16.2, "mean_absolute_difference_in_changes_between_members_as_percent_of_their_mean_size": 13.0}, "ωB97M-V in C-PCM against ωB97M-V": {"on_each_member's_sign": {"agree": 5, "disagree": 1}, "on_each_pair's_order": {"agree": 12, "disagree": 0, "too_close_to_tell": 3}, "mean_difference": -22.4, "mean_absolute_difference_as_percent_of_the_mean_size": 37.6, "mean_absolute_difference_in_changes_between_members_as_percent_of_their_mean_size": 41.8}}}]}